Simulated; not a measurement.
{"formula": "PdSnTe3", "space_group": "C2/m", "property": "effective masses", "method": {"name": "r²SCAN+rVV10 without spin–orbit coupling or phonons, as the bare bands' conductivity masses, averaged over each edge's carriers at 300 K", "program": "The DFT code and BoltzTraP2 26.3.1", "known_error": "In our tests against HSE06 with spin–orbit coupling, r²SCAN's mean masses were 8% off for the electrons of 12 semiconductors and 13% off for the holes of nine, which were mostly too light."}, "notes": ["A carrier's mass is the harmonic mean over directions.", "The distance to the next band is the least at one k-point, among the states within 0.1 eV of the edge.", "Spin–orbit coupling on its heavy atoms can change the masses markedly.", "Coordinates of k are in the reciprocal axes of the conventional cell.", "The remaining notes are on the crystal's structure and ground state.", "Without spin–orbit coupling, a narrow gap in r²SCAN+rVV10 of a compound of Sb, Te, Hg or Tl can be too wide as well as too narrow."], "caution": "Some of these results are doubtful; see the notes after them.", "structure": {"cell": {"a": 16.55, "b": 4.036, "c": 10.123, "beta": 105.5}, "sites": [["Pd", "4i", 0.1273, 0, 0.4713], ["Sn", "4i", 0.4112, 0, 0.193], ["Te", "4i", 0.1332, 0, 0.9965], ["Te", "4i", 0.3052, 0, 0.3662], ["Te", "4i", 0.4148, 0, 0.7004]], "relaxed_in": "r²SCAN+rVV10", "starting_structure": "a guess, made by putting other elements into a known structure and scaling its cell"}, "values": {"electron_mass_mₑ": 0.51, "electron_masses_by_direction_mₑ": {"at 6° from [10−1]": 0.37, "along b": 0.59, "at 21° from the normal to the ab plane": 0.66}, "electron_density_of_states_mass_mₑ": 1.5, "effective_density_of_conduction_states_at_300_K_per_cm3": 4.5e+19, "conduction_bottom_at": "near k = (0.23, 0.4, −0.28)", "distance_to_the_next_conduction_band_eV": 0.24, "hole_mass_mₑ": 0.83, "hole_masses_by_direction_mₑ": {"at 9° from [101]": 0.48, "at 19° from [10−1]": 1.2, "along b": 1.4}, "hole_density_of_states_mass_mₑ": 1.3, "effective_density_of_valence_states_at_300_K_per_cm3": 3.7e+19, "valence_top_at": "near k = (0.11, 0, 0.4)", "distance_to_the_next_valence_band_eV": 0.16}, "ground_state": {"method": "r²SCAN+rVV10", "program": "dft", "energy_above_hull_meV_per_atom": 119, "magnetic_order": "none"}, "notes_on_the_results": {"notes": ["HSE06 puts the valence top at Γ, so the holes' masses may differ from these.", "With spin–orbit coupling the valence top is at Γ, so the holes' masses may differ from these."]}, "run_times": {"this_property": ["r²SCAN+rVV10 single point with band energies, 6 runs (10 atoms, 81 k-points): from 11 s (bands at 56 k-points) to 24 s (bands at 320 k-points) on 16 vCPUs (AMD EPYC), summing to 1.7 min.", "r²SCAN+rVV10 single point with band energies (10 atoms, 81 k-points, bands at 2 k-points): 15 s on 4 vCPUs (AMD EPYC).", "BoltzTraP2, band interpolation and Boltzmann transport (10 atoms, 6 bands, 707 irreducible k-points): 25 s on 4 vCPUs (Intel Xeon).", "Together these used 29 vCPU-minutes."]}}